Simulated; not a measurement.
{"formula": "RaInIO6", "space_group": "P312", "property": "band gap", "method": {"name": "HSE06, without phonons or spin–orbit coupling, but for the values that name the coupling", "program": "dft", "known_error": "In our tests on 31 oxides and halides of Zn, Cd, Ga, In, Ge, Sn or Sb, HSE06's gap was nearly always narrower than the measured one, by 0.55 eV on average."}, "notes": ["HSE06's band edges were sought on its k-mesh, at points where the ground state's bands lie at or near their edges, and where its own levels pointed to a narrower gap. So a place that symmetry doesn't fix is usually taken from those bands, and is only rough.", "The change that spin–orbit coupling makes to the gap is from HSE06 made self-consistent with it.", "Coordinates of k are in the reciprocal axes of the conventional cell.", "The remaining notes are on the crystal's structure and ground state.", "Nearly all the compounds of Ra from which the hull is built are copies of like elements' compounds, so a missing competing phase is likelier than usual."], "structure": {"cell": {"a": 5.458, "c": 5.866}, "sites": [["Ra", "1a", 0, 0, 0], ["In", "1d", "1/3", "2/3", 0.5], ["I", "1f", "2/3", "1/3", 0.5], ["O", "6l", 0.4, 0.0376, 0.6875]], "relaxed_in": "r²SCAN", "starting_structure": "a guess, made by putting other elements into another crystal's structure, with its cell estimated from like compounds, by learned potentials and a fit to DFT's volumes"}, "values": {"band_gap_eV": 3.91, "gap_type": "indirect", "valence_top_at": "near k = (0.12, 0.12, 0.1)", "conduction_bottom_at": "Γ", "least_direct_gap_eV": 3.97, "least_direct_gap_at": "Γ", "band_gap_with_spin_orbit_eV": 3.85, "least_direct_gap_with_spin_orbit_eV": 3.92}, "ground_state": {"method": "r²SCAN", "program": "dft", "energy_above_hull_meV_per_atom": 0, "band_gap_eV": 2.82, "band_gap_with_spin_orbit_eV": 2.77, "magnetic_order": "none"}, "run_times": {"this_property": ["HSE06 single point with band energies, 2 runs (9 atoms): 13 s (3×3×3 k-mesh, bands at 1 k-point) and 37 s (81 k-points, bands at 5 k-points) on 16 vCPUs (Intel Xeon).", "HSE06+SOC single point with band energies (9 atoms, 3×3×3 k-mesh, bands at 1 k-point): 1.7 min on 32 vCPUs (Intel Xeon).", "Together these used 68 vCPU-minutes."]}}